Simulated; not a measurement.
{"property": "how strain changes a point defect's energies", "host": "zircon-type ZrSiO4", "formula": "ZrSiO4", "defect": "Y on a site of Zr", "symbol": "Y_Zr", "method": "Plane-wave PAW DFT, in a supercell of 180 sites with one k-point away from Γ, Gaussian smearing of 0.01 eV and no symmetry, at 0 K and without vibrations, dispersion or spin–orbit coupling. Each charge starts from its own lowest site, structure and spin, which a search of many sites, rebonded shapes and random moves had found in r²SCAN and HSE06, without strain and with an older build. HSE06 relaxed the atoms to 0.005 eV/Å without strain, and to 0.01 at each strain of the series. DD-r²SCAN, r²SCAN and HSEsol each moved the atoms again, without strain. Each method has its own lattice and elastic constants, and its cutoff's middle is 510 eV in HSE06, 570 eV in DD-r²SCAN, 570 eV in r²SCAN and 570 eV in HSEsol. DD-r²SCAN is a dielectric-dependent global hybrid on r²SCAN, whose 25.7% of exact exchange is the inverse of r²SCAN's optical permittivity. Each relaxed cell was searched for lower electronic states, with an open shell's net spin held. A strained one starts from the unstrained structure and magnetic order, so another form may come lower under strain. Dipoles come from the stress less the perfect supercell's, averaged over the defect's own symmetry. Charged formation energies have Kumagai and Oba's correction, with r²SCAN's static permittivity and its slope in the strain. Their dipoles take the band edge's own slope, in place of the program's estimated offset.", "known_error": "Against measurements, and as a share of their mean size, HSE06 missed the volumes of 12 dopants in Si, Ge, GaAs and diamond by 20% on average, the pressure shifts of 16 levels in Si, Ge, GaAs and InP by 19%, and the traceless dipoles of 6 defects in Si and diamond by 26%, with every clear sign right. Most of those levels' shifts are largely the band's own. No other host was checked, and so no oxide or nitride.", "definitions": "Strain and stress are positive in tension. The conventional cell's a lies along x and its b in the plane of x and y, and tensors are listed as xx, yy, zz, yz, xz and xy. The elastic dipole is minus the formation energy's slope in the strain, with the atoms' chemical potentials fixed. The relaxation volume is that energy's slope in the pressure, where 1 Å³ is 6.24 meV/GPa. It's the crystal's change of volume at a fixed number of sites. An atom's listed neighbours are only its nearest, and may leave out bonds that are over about a tenth longer. A charged defect's values depend on where its electrons go, and have the Fermi level tied to the valence band's top unless they name the conduction band. Where a strain splits either edge, dipoles and slopes take its mean, while the series takes the highest valence state and the lowest conduction one. Under biaxial strain the crystal is a film on the named plane with a free face, and under uniaxial stress a bar along the named direction with free sides, both by linear elasticity. Slopes are for the printed orientation under each equivalent plane or direction. The series takes at each sign the one that lowers the energy most, as if the defect could turn. Each charge is oriented and turned by itself, so the difference of two charges' printed slopes needn't be a level's. The values hold only for the printed form and its copies under the host's symmetry. Any form on an unlike site or along an unlike bond wasn't strained, though it can lie close in energy and have slopes of the other sign.", "notes": ["All the methods share a supercell and k-point that needn't have the host's symmetry. Where an unpaired electron has nearly equal orbitals to choose from, that can pick one or turn the dipole.", "r²SCAN has no value for the charge +1, since a carrier spread over the supercell.", "r²SCAN has no value for the charge 0, since a carrier spread over the supercell."], "host_crystal": {"space_group": "I4_1/amd", "a_b_c_Å": {"HSE06": [6.616, 6.616, 5.966], "DD-r²SCAN": [6.585, 6.585, 5.952], "r²SCAN": [6.623, 6.623, 5.988], "HSEsol": [6.574, 6.574, 5.936]}, "volume_per_atom_Å3": {"HSE06": 10.88, "DD-r²SCAN": 10.75, "r²SCAN": 10.94, "HSEsol": 10.69}, "bulk_modulus_GPa": {"HSE06": 223, "DD-r²SCAN": 238, "r²SCAN": 223, "HSEsol": 236}, "elastic_constants_in_HSE06_GPa": {"C11": 415, "C12": 65, "C13": 156, "C33": 491, "C44": 111, "C66": 50}, "band_gap_eV": {"HSE06": 6.49, "DD-r²SCAN": 7.79, "r²SCAN": 5.24, "HSEsol": 6.54}, "gap_under_pressure_meV_per_GPa": {"HSE06": 27.5, "DD-r²SCAN": 26.8, "r²SCAN": 27.6, "HSEsol": 25.3}, "dipole_to_add_per_unit_charge_for_the_conduction_band_in_HSE06_eV": [6.3, 6.3, 5.6, 0.0, 0.0, 0.0]}, "states": [{"charge": 1, "net_spin_μB": 2, "structure_in_HSE06": {"point_group_within_0.04_Å": "1", "in_words": "One Y has 7 O at 2.20 to 2.33 Å, 1 O at 2.60 Å, 1 Si at 2.98 Å and 1 Si at 3.14 Å, and lies on a site of Zr, which in the perfect crystal has 8 neighbours at a mean 2.20 Å. The host's other largest moves are O by 0.45 Å and O by 0.31 Å. The largest moments, in μB, are 0.54 on O, 0.52 on O, 0.32 on O and 0.26 on O.", "nearest_atoms_Å": ["Y 0.00 0.00 0.00", "O -0.02 -2.17 0.35", "O -2.17 0.07 -0.48", "O -0.03 2.21 0.30", "O 1.21 0.02 1.98", "O 2.30 0.04 -0.41", "O -0.01 -1.16 -2.02", "O -1.29 0.03 1.94", "O 0.10 1.36 -2.21", "Si -0.07 0.03 2.98", "Si -0.02 -0.03 -3.14", "O 4.73 -0.17 -0.79", "O 1.13 3.22 -3.43", "O 6.49 -1.13 -1.96"]}, "Bader_charges_and_volumes_in_HSE06": "Y +2.33 e and 11.3 Å³; the perfect host's O -1.53 e and 13.3 Å³; the perfect host's Si +3.30 e and 2.8 Å³; the perfect host's Zr +2.81 e and 9.5 Å³", "elastic_dipole_eV": {"HSE06": [12.8, 13.7, 18.1, 0.8, 1.2, 0.0], "DD-r²SCAN": [13.4, 17.3, 18.1, -0.3, 1.2, 0.3], "HSEsol": [12.8, 13.1, 17.6, 1.1, 1.3, -0.1]}, "relaxation_volume_Å3": {"HSE06": 10.2, "DD-r²SCAN": 10.7, "HSEsol": 9.5}, "relaxation_volume_with_the_Fermi_level_at_the_conduction_band_Å3": {"HSE06": 14.6, "DD-r²SCAN": 15.0, "HSEsol": 13.5}, "slopes_of_the_formation_energy": {"meV_per_%_of_biaxial_strain": {"(0 0 1)": {"HSE06": -150, "DD-r²SCAN": -193, "HSEsol": -148}}, "meV_per_%_of_strain_under_uniaxial_stress": {"[1 0 0]": {"HSE06": -67, "DD-r²SCAN": -71, "HSEsol": -68}, "[0 1 0]": {"HSE06": -77, "DD-r²SCAN": -112, "HSEsol": -72}}}}, {"charge": 0, "net_spin_μB": 1, "structure_in_HSE06": {"point_group_within_0.04_Å": "1", "in_words": "One Y has 8 O at 2.22 to 2.38 Å and 2 Si at 3.01 to 3.03 Å, and lies on a site of Zr, which in the perfect crystal has 8 neighbours at a mean 2.20 Å. The host's other largest moves are O by 0.45 Å. The largest moments, in μB, are 0.52 on O and 0.32 on O.", "nearest_atoms_Å": ["Y 0.00 0.00 0.00", "O 0.00 -2.19 0.41", "O 0.00 2.18 0.41", "O -2.19 0.00 -0.39", "O 2.33 0.01 -0.34", "O 0.02 1.25 -1.99", "O 0.02 -1.25 -2.00", "O 1.23 0.00 2.04", "O -1.28 0.01 2.01", "Si -0.01 0.00 -3.01", "Si -0.05 0.00 3.03", "O 4.75 -0.20 -0.73", "O 6.51 -1.17 -1.90"]}, "Bader_charges_and_volumes_in_HSE06": "Y +2.33 e and 11.2 Å³", "elastic_dipole_eV": {"HSE06": [11.8, 12.8, 16.9, -0.3, 0.4, 1.1], "DD-r²SCAN": [13.4, 12.5, 17.6, -0.3, -0.1, 0.9], "HSEsol": [11.5, 12.9, 16.5, -0.2, 0.6, 1.2]}, "relaxation_volume_Å3": {"HSE06": 9.5, "DD-r²SCAN": 9.4, "HSEsol": 8.9}, "slopes_of_the_formation_energy": {"meV_per_%_of_biaxial_strain": {"(0 0 1)": {"HSE06": -139, "DD-r²SCAN": -148, "HSEsol": -140}}, "meV_per_%_of_strain_under_uniaxial_stress": {"[1 0 0]": {"HSE06": -61, "DD-r²SCAN": -75, "HSEsol": -59}, "[0 1 0]": {"HSE06": -72, "DD-r²SCAN": -66, "HSEsol": -73}}}}, {"charge": -1, "net_spin_μB": 0, "structure_in_HSE06": {"point_group_within_0.1_Å": "-42m", "in_words": "One Y has 8 O at 2.23 to 2.37 Å and 2 Si at 3.01 Å, and lies on a site of Zr, which in the perfect crystal has 8 neighbours at a mean 2.20 Å.", "nearest_atoms_Å": ["Y 0.00 0.00 0.00", "O 2.20 0.00 -0.39", "O 0.00 -2.20 0.39", "O 0.00 2.20 0.39", "O -2.20 0.00 -0.39", "O 0.00 1.26 -2.01", "O 0.00 -1.26 -2.01", "O 1.26 0.00 2.01", "O -1.26 0.00 2.01", "Si 0.00 0.00 -3.01", "Si 0.00 0.00 3.01"]}, "Bader_charges_and_volumes_in_HSE06": "Y +2.32 e and 11.1 Å³", "elastic_dipole_eV": {"HSE06": [11.8, 11.8, 12.9, 0.0, 0.0, 0.0], "DD-r²SCAN": [12.2, 12.2, 13.4, 0.0, 0.0, 0.0], "r²SCAN": [11.5, 11.5, 12.7, 0.0, 0.0, 0.0], "HSEsol": [11.9, 11.9, 12.7, 0.0, 0.0, 0.0]}, "relaxation_volume_Å3": {"HSE06": 8.6, "DD-r²SCAN": 8.4, "r²SCAN": 8.4, "HSEsol": 8.2}, "relaxation_volume_with_the_Fermi_level_at_the_conduction_band_Å3": {"HSE06": 4.2, "DD-r²SCAN": 4.1, "r²SCAN": 4.0, "HSEsol": 4.2}, "slopes_of_the_formation_energy": {"meV_per_%_of_biaxial_strain": {"(0 0 1)": {"HSE06": -154, "DD-r²SCAN": -160, "r²SCAN": -148, "HSEsol": -159}}, "meV_per_%_of_strain_under_uniaxial_stress": {"[1 0 0], [0 1 0]": {"HSE06": -74, "DD-r²SCAN": -76, "r²SCAN": -71, "HSEsol": -75}}}}], "levels": [{"transition": "(+1/0)", "above_the_valence_band_eV": {"HSE06": 0.08, "DD-r²SCAN": 0.69, "HSEsol": 0.04}, "growth_of_its_distance_from_the_valence_band_meV_per_GPa": {"HSE06": -4, "DD-r²SCAN": -8, "HSEsol": -4}, "growth_of_its_distance_from_the_conduction_band_meV_per_GPa": {"HSE06": 32, "DD-r²SCAN": 35, "HSEsol": 29}}, {"transition": "(0/-1)", "above_the_valence_band_eV": {"HSE06": 0.28, "DD-r²SCAN": 0.86, "HSEsol": 0.23}, "growth_of_its_distance_from_the_valence_band_meV_per_GPa": {"HSE06": -5, "DD-r²SCAN": -6, "HSEsol": -4}, "growth_of_its_distance_from_the_conduction_band_meV_per_GPa": {"HSE06": 33, "DD-r²SCAN": 33, "HSEsol": 30}}], "agreement_of_the_methods": "Each of the defect's volumes and slopes has 3 to 4 methods. Of the 17 that aren't close to zero, they agree on every sign, and their range is a median 10% of the largest size. They agree on the order of the charges' volumes.", "series_in_HSE06": {"hydrostatic_pressure": {"volume_change_%": [-1.5, 0.0, 1.5], "pressure_GPa": [3.49, 0.0, -3.21], "band_gap_eV": [6.585, 6.493, 6.4], "charge_+1": {"change_in_formation_energy_meV": [210, 0, -210], "the_same_at_the_conduction_band_meV": [302, 0, -304], "mean_distance_from_Y_to_its_7_nearest_O_Å": [2.268, 2.283, 2.298]}, "charge_0": {"change_in_formation_energy_meV": [198, 0, -198], "mean_distance_from_Y_to_its_8_nearest_O_Å": [2.298, 2.312, 2.326]}, "charge_-1": {"change_in_formation_energy_meV": [182, 0, -181], "mean_distance_from_Y_to_its_8_nearest_O_Å": [2.287, 2.301, 2.314]}, "(+1/0)_above_the_valence_band_eV": [0.065, 0.078, 0.089], "(0/-1)_above_the_valence_band_eV": [0.262, 0.279, 0.296]}, "biaxial_strain_on_(0 0 1)": {"strain_%": [-2.0, -1.0, 0.0, 1.0, 2.0], "stress_GPa": [-8.5, -4.03, 0.0, 3.61, 6.8], "volume_change_per_unit_strain": 1.37, "band_gap_eV": [6.677, 6.583, 6.493, 6.401, 6.307], "rise_of_the_valence_top_beyond_its_mean_slope_meV": [0, 2, 0, 2, 7], "charge_+1": {"change_in_formation_energy_meV": [314, 155, 0, -147, -296], "the_same_at_the_conduction_band_meV": [498, 245, 0, -239, -483], "mean_distance_from_Y_to_its_7_nearest_O_Å": [2.259, 2.27, 2.283, 2.299, 2.314]}, "charge_0": {"change_in_formation_energy_meV": [292, 143, 0, -134, -258], "mean_distance_from_Y_to_its_8_nearest_O_Å": [2.293, 2.302, 2.312, 2.322, 2.333]}, "charge_-1": {"change_in_formation_energy_meV": [326, 157, 0, -152, -297], "mean_distance_from_Y_to_its_8_nearest_O_Å": [2.283, 2.291, 2.301, 2.31, 2.32]}, "(+1/0)_above_the_valence_band_eV": [0.056, 0.065, 0.078, 0.09, 0.116], "(0/-1)_above_the_valence_band_eV": [0.312, 0.292, 0.279, 0.26, 0.24]}, "uniaxial_stress_along_[1 0 0]_unless_another_is_named": {"strain_%": [-1.0, 0.0, 1.0], "stress_GPa": [-3.79, 0.0, 3.49], "volume_change_per_unit_strain": 0.65, "band_gap_eV": [6.536, 6.493, 6.449], "charge_+1": {"direction": ["[1 0 0]", null, "[0 1 0]"], "change_in_formation_energy_meV": [65, 0, -89], "the_same_at_the_conduction_band_meV": [108, 0, -133], "mean_distance_from_Y_to_its_7_nearest_O_Å": [2.276, 2.283, 2.292]}, "charge_0": {"direction": ["[1 0 0]", null, "[0 1 0]"], "change_in_formation_energy_meV": [60, 0, -72], "mean_distance_from_Y_to_its_8_nearest_O_Å": [2.307, 2.312, 2.316]}, "charge_-1": {"change_in_formation_energy_meV": [75, 0, -73], "mean_distance_from_Y_to_its_8_nearest_O_Å": [2.296, 2.301, 2.305]}, "(+1/0)_above_the_valence_band_eV": [0.073, 0.078, 0.095], "(0/-1)_above_the_valence_band_eV": [0.293, 0.279, 0.277]}}, "run_times": ["HSE06 relaxation and search for lower states of the perfect supercell, in the DFT code (180 atoms): 40 s on one H100.", "HSE06 relaxation and search for lower states, in the DFT code, 3 runs (180 atoms): 44 to 54 s each on one H100.", "HSE06 relaxations and searches for lower states under strain of the perfect supercell, in the DFT code, 4 runs (180 atoms): 57 to 122 s each on one H200.", "HSE06 relaxations and searches for lower states under strain, in the DFT code, 3 runs (180 atoms): 284 to 340 s each on one H100.", "DD-r²SCAN relaxation and search for lower states of the perfect supercell, in the DFT code (180 atoms): 60 s on one H100.", "DD-r²SCAN relaxation and search for lower states, in the DFT code, 3 runs (180 atoms): 50 to 96 s each on one H100.", "r²SCAN relaxation and search for lower states of the perfect supercell, in the DFT code (180 atoms): 416 s on 8 vCPUs (AMD EPYC).", "r²SCAN relaxation and search for lower states, in the DFT code, 3 runs (180 atoms): 554 to 1,071 s each on 8 vCPUs (Intel Xeon).", "HSEsol relaxation and search for lower states of the perfect supercell, in the DFT code (180 atoms): 60 s on one H100.", "HSEsol relaxation and search for lower states, in the DFT code, 3 runs (180 atoms): 52 to 116 s each on one H100."]}